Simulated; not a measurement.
{"formula": "Y3Pt2Si4", "space_group": "C2/m", "property": "electric field gradients and quadrupole couplings", "method": {"name": "r²SCAN", "program": "dft", "known_error": "These runs use's own PAW data, which differ from the ground state's."}, "notes": ["The gradients are for atoms at rest. Vzz is the tensor's principal value of largest size. A site's number counts its element's sites in the structure's order.", "Spin–orbit coupling is left out, which can move the gradients at and beside Pt. In our tests it moved some heavy elements' by next to nothing, and Bi's in Bi₂Se₃ by over half.", "We haven't compared a gradient at Pt with measurement, so the known error doesn't cover it."], "caution": "Some of these results are doubtful; see the notes after them.", "values": {"sites": {"Y1": {"Vzz_1e21_V_per_m2": 4.31, "asymmetry": 0.69}, "Y2": {"Vzz_1e21_V_per_m2": -2.95, "asymmetry": 0.01}, "Pt": {"Vzz_1e21_V_per_m2": 28.9, "asymmetry": 0.05, "Vzz_axis": "at 89° to its shortest bond (to Si)"}, "Si1": {"Vzz_1e21_V_per_m2": -2.26, "asymmetry": 0.42}, "Si2": {"Vzz_1e21_V_per_m2": 3.3, "asymmetry": 0.61}}}, "structure": {"cell": {"a": 10.804, "b": 4.108, "c": 8.152, "beta": 101.25}, "sites": [["Y", "2a", 0, 0, 0], ["Y", "4i", 0.3344, 0, 0.3344], ["Pt", "4i", 0.3912, 0, 0.7219], ["Si", "4i", 0.0534, 0, 0.3873], ["Si", "4i", 0.2759, 0, 0.9379]], "relaxed_in": "r²SCAN", "starting_structure": "a guess, made by putting other elements into a known structure and scaling its cell"}, "ground_state": {"method": "r²SCAN", "program": "dft", "energy_above_hull_meV_per_atom": 9, "magnetic_order": "none"}, "notes_on_the_results": {"notes": ["By Löwdin's projections in the DFT code, Pt's d orbitals hold 8.99 electrons, and dxy + dx²−y² − (dxz + dyz)/2 − dz² is −0.14, with z along the axis of Vzz. These counts move charge from anions to cations, so they compare only between sites with like neighbours, and to about 0.03 electron. A positive imbalance makes Vzz more positive, but uneven p orbitals, which aren't counted, often outweigh it.", "The gradient at Pt is what is left of large parts that cancel.", "At Y1, Y2, Si1 and Si2, a coarser mesh of k-points may change the gradient by up to a quarter, or by 0.04 × 10²¹ V/m² where it is small."]}, "run_times": {"this_property": ["r²SCAN single point with electric field gradients (9 atoms, 2,400 k-points): 29 s on 16 vCPUs (Intel Xeon).", "r²SCAN single point with electric field gradients on a coarser k-mesh as a check (9 atoms, 1,176 k-points): 45 s on 4 vCPUs (Intel Xeon).", "r²SCAN single point (9 atoms, 576 k-points): 11 s on 16 vCPUs (AMD EPYC).", "Together these used 14 vCPU-minutes."]}}